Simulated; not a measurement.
{"material": "One layer of MoS₂ on one polar layer of α-In₂Se₃-type Ga₂S₃, in both of its polarities", "series": ["One layer of a semiconductor on one of α-In₂Se₃-type Ga₂S₃: the semiconductor, and with it the polar layer's strain changes", "One layer of MoS₂ on one polar layer: the polar layer, and with it that layer's strain changes"], "method": "Plane-wave PAW DFT in VASP, with static nuclei and a dipole correction, for a free-standing stack. It's relaxed in r²SCAN+rVV10 at 480 eV and 6×6 k-points, and again in each of rev-vdW-DF2 and optB86b-vdW, on that method's own lattice. The cell has 2×2 of the semiconductor, on its own lattice, over √3×√3 of the polar layer, which is strained to fit it. Their lattices are 30° apart. HSE06-D3(BJ) gives single points on the r²SCAN+rVV10 structures, at 350 eV and 3×3 k-points. Levels are generalised Kohn–Sham ones, on the mesh and the lines of symmetry, or for HSE06 on its mesh and at the main method's edges and valleys. Spin–orbit coupling is left out unless it's named, and starts with spin were tried in r²SCAN+rVV10. Each layer's type of structure is assumed, and it may never have been made in that form. In each polarity, every registry in which the layers share a threefold axis was roughly relaxed in rev-vdW-DF2, with the semiconductor as it is and turned by 60°, and all methods take the lowest. No lower symmetry was tried. The FFT grids are set by hand, so that compared runs share them, and VASP warns wherever one is under its accurate size.", "definitions": "The binding energy is against the layers alone on the same lattice, per area of one interface, and a spacing is between the facing planes of atoms. The potential's step is the electrostatic potential in the vacuum above less that below, and so is positive where the dipole points up. An electron's vacuum level is that much higher below than above. The polarisation is the dipole per area, which is ε₀ times the step. The moved electrons are those that cross the middle of a gap as the layers are put together. A layer's edge is its highest filled or lowest empty state that lies mostly on its atoms, and is null if under 70% of that state does, if it may be a nearly free state, if the filled and empty bands cross, or if none was among the calculated bands.", "known_errors": ["These junctions weren't checked against measurements. The polar layer's strain moves its band edges, and a real junction would have a moiré in its place.", "These methods' gaps, HSE06's included, are usually under a free layer's quasiparticle gap, so they can close the gap, and move charge across it, where a real junction wouldn't."], "layers_from_the_bottom": [{"layer": "α-In₂Se₃-type Ga₂S₃", "structure": "of α-In₂Se₃'s type", "r²SCAN+rVV10": {"own_lattice_constant_A": 3.593, "strain_percent": 1.92, "size_of_its_own_step_V": 1.538}}, {"layer": "MoS₂", "structure": "trigonal prismatic (H)", "r²SCAN+rVV10": {"own_lattice_constant_A": 3.171, "strain_percent": 0.0, "size_of_its_own_step_V": 0.0}}], "polarities": {"its dipole towards the semiconductor, which lies on its fourfold side": {"rev-vdW-DF2's_rough_energy_in_each_registry_meV_per_A2": [0.0, 0.03, 0.04], "binding_energy_meV_per_A2": {"r²SCAN+rVV10": 14.78}, "spacing_A": {"r²SCAN+rVV10": 3.41, "rev-vdW-DF2": 3.35, "optB86b-vdW": 3.36}, "potential's_step_V": {"r²SCAN+rVV10": 1.455, "rev-vdW-DF2": 1.282, "optB86b-vdW": 1.303, "HSE06-D3(BJ)": 1.552}, "electrons_moved_up_to_the_semiconductor_1e12_per_cm2": {"r²SCAN+rVV10": [2.04]}, "gap_eV": {"r²SCAN+rVV10": 1.435, "rev-vdW-DF2": 1.328, "rev-vdW-DF2 with spin–orbit coupling": 1.322, "optB86b-vdW": 1.338, "HSE06": 1.853}, "valence_and_conduction_edges_against_the_vacuum_above_eV": {"r²SCAN+rVV10": [-5.818, -4.383], "rev-vdW-DF2": [-5.736, -4.409], "rev-vdW-DF2 with spin–orbit coupling": [-5.735, -4.413], "optB86b-vdW": [-5.691, -4.353], "HSE06": [-6.065, -4.211]}, "their_places_in_the_common_cell's_folded_zone": {"r²SCAN+rVV10": ["0.50 of the way from Γ to K, with 100% and 0% on the layers from the bottom", "K, with 0% and 100% on the layers from the bottom"], "rev-vdW-DF2 with spin–orbit coupling": ["0.47 of the way from Γ to K, with 100% and 0% on the layers from the bottom", "K, with 0% and 100% on the layers from the bottom"], "HSE06": ["0.50 of the way from Γ to K, with 100% and 0% on the layers from the bottom", "K, with 0% and 100% on the layers from the bottom"]}, "alignment": {"r²SCAN+rVV10": "staggered, with the valence edge on the polar layer and the conduction edge on the semiconductor", "rev-vdW-DF2": "staggered, with the valence edge on the polar layer and the conduction edge on the semiconductor", "rev-vdW-DF2 with spin–orbit coupling": "staggered, with the valence edge on the polar layer and the conduction edge on the semiconductor", "optB86b-vdW": "staggered, with the valence edge on the polar layer and the conduction edge on the semiconductor", "HSE06": "staggered, with the valence edge on the polar layer and the conduction edge on the semiconductor"}, "semiconductor's_valence_and_conduction_edges_over_the_polar_layer's_eV": {"r²SCAN+rVV10": [-0.253, -0.67], "rev-vdW-DF2": [null, -0.312], "rev-vdW-DF2 with spin–orbit coupling": [-0.357, -0.317], "optB86b-vdW": [-0.381, -0.341], "HSE06": [null, -0.78]}, "semiconductor's_edges_against_the_vacuum_below_the_polar_layer_eV": {"r²SCAN+rVV10": [-7.526, -5.838], "rev-vdW-DF2": [null, -5.69], "rev-vdW-DF2 with spin–orbit coupling": [-7.374, -5.694], "optB86b-vdW": [-7.375, -5.656], "HSE06": [null, -5.763]}}, "its dipole away from the semiconductor, which lies on its sixfold side": {"rev-vdW-DF2's_rough_energy_in_each_registry_meV_per_A2": [0.0, 0.02, 0.05], "binding_energy_meV_per_A2": {"r²SCAN+rVV10": 15.32}, "spacing_A": {"r²SCAN+rVV10": 3.39, "rev-vdW-DF2": 3.31, "optB86b-vdW": 3.32}, "potential's_step_V": {"r²SCAN+rVV10": -1.562, "rev-vdW-DF2": -1.395, "optB86b-vdW": -1.406, "HSE06-D3(BJ)": -1.613}, "electrons_moved_up_to_the_semiconductor_1e12_per_cm2": {"r²SCAN+rVV10": [0.65]}, "gap_eV": {"r²SCAN+rVV10": 0.95, "rev-vdW-DF2": 0.765, "rev-vdW-DF2 with spin–orbit coupling": 0.693, "optB86b-vdW": 0.781, "HSE06": 1.368}, "valence_and_conduction_edges_against_the_vacuum_above_eV": {"r²SCAN+rVV10": [-6.14, -5.19], "rev-vdW-DF2": [-6.168, -5.403], "rev-vdW-DF2 with spin–orbit coupling": [-6.095, -5.402], "optB86b-vdW": [-6.119, -5.338], "HSE06": [-6.387, -5.019]}, "their_places_in_the_common_cell's_folded_zone": {"r²SCAN+rVV10": ["Γ, with 6% and 94% on the layers from the bottom", "Γ, with 97% and 3% on the layers from the bottom"], "rev-vdW-DF2 with spin–orbit coupling": ["K, with 0% and 100% on the layers from the bottom", "Γ, with 94% and 6% on the layers from the bottom"], "HSE06": ["K, with 0% and 100% on the layers from the bottom", "Γ, with 98% and 2% on the layers from the bottom"]}, "alignment": {"r²SCAN+rVV10": "staggered, with the valence edge on the semiconductor and the conduction edge on the polar layer", "rev-vdW-DF2": "staggered, with the valence edge on the semiconductor and the conduction edge on the polar layer", "rev-vdW-DF2 with spin–orbit coupling": "staggered, with the valence edge on the semiconductor and the conduction edge on the polar layer", "optB86b-vdW": "staggered, with the valence edge on the semiconductor and the conduction edge on the polar layer", "HSE06": "staggered, with the valence edge on the semiconductor and the conduction edge on the polar layer"}, "semiconductor's_valence_and_conduction_edges_over_the_polar_layer's_eV": {"r²SCAN+rVV10": [1.168, 0.806], "rev-vdW-DF2": [0.879, null], "rev-vdW-DF2 with spin–orbit coupling": [0.951, null], "optB86b-vdW": [0.9, null], "HSE06": [1.253, 0.807]}, "semiconductor's_edges_against_the_vacuum_below_the_polar_layer_eV": {"r²SCAN+rVV10": [-4.578, -2.822], "rev-vdW-DF2": [-4.773, null], "rev-vdW-DF2 with spin–orbit coupling": [-4.7, null], "optB86b-vdW": [-4.713, null], "HSE06": [-4.774, -2.599]}}}, "changes_as_the_dipole_turns_towards_the_semiconductor": {"energy_meV_per_A2": {"r²SCAN+rVV10": 0.54, "rev-vdW-DF2": 0.74, "optB86b-vdW": 0.63, "HSE06-D3(BJ)": 0.58}, "methods_agree_on_the_lower_polarity": "yes", "potential's_step_V": {"r²SCAN+rVV10": 3.017, "rev-vdW-DF2": 2.677, "optB86b-vdW": 2.709, "HSE06-D3(BJ)": 3.164}, "mean_electrostatic_potential_at_the_semiconductor's_atoms_over_the_polar_layer's_V": {"r²SCAN+rVV10": 1.482, "rev-vdW-DF2": 1.3, "rev-vdW-DF2 with spin–orbit coupling": 1.299, "optB86b-vdW": 1.318, "HSE06": 1.565}, "semiconductor's_valence_edge_over_the_polar_layer's_eV": {"r²SCAN+rVV10": -1.421, "rev-vdW-DF2 with spin–orbit coupling": -1.308, "optB86b-vdW": -1.281, "methods_agree_on_the_sign": "yes"}, "semiconductor's_conduction_edge_over_the_polar_layer's_eV": {"r²SCAN+rVV10": -1.476, "HSE06": -1.588, "methods_agree_on_the_sign": "yes"}}, "r²SCAN+rVV10_structure_with_the_dipole_towards_the_semiconductor": {"cell_A": [[5.4927, -3.1712, 0.0], [5.4927, 3.1712, 0.0], [0.0, 0.0, 27.0]], "fractional_positions": {"S": "0.6669 0.9998 0.2709; 0.0000 0.0000 0.3687; 0.6653 0.0013 0.4871; 0.9998 0.3333 0.2709; 0.3333 0.3333 0.3682; 0.0013 0.3334 0.4871; 0.3333 0.6669 0.2709; 0.6667 0.6667 0.3687; 0.3334 0.6653 0.4871; 0.8346 0.8320 0.6138; 0.8338 0.8328 0.7292; 0.8320 0.3334 0.6138; 0.8328 0.3334 0.7292; 0.3334 0.8346 0.6138; 0.3334 0.8338 0.7292; 0.3333 0.3333 0.6135; 0.3333 0.3333 0.7291", "Ga": "0.3333 0.0000 0.3118; 0.0000 0.0000 0.4499; 0.6666 0.3333 0.3118; 0.3333 0.3333 0.4494; 0.0000 0.6666 0.3118; 0.6667 0.6667 0.4499", "Mo": "0.0000 0.0000 0.6715; 0.0001 0.4993 0.6714; 0.5005 0.0001 0.6714; 0.4993 0.5005 0.6714"}}, "run_times": ["r²SCAN+rVV10 relaxation in VASP, 5 runs (3 to 5 atoms): 91 to 757 s each on 8 vCPUs (AMD EPYC).", "rev-vdW-DF2 relaxation in VASP, 3 runs (3 to 5 atoms): 71 to 323 s each on 8 vCPUs (AMD EPYC).", "rev-vdW-DF2 relaxation in VASP, 8 runs (27 atoms): 323 to 776 s each on 32 vCPUs (AMD EPYC).", "r²SCAN+rVV10 relaxation in VASP, 2 runs (27 atoms): 878 to 1,027 s each on 32 vCPUs (AMD EPYC).", "r²SCAN+rVV10 single point and bands in VASP, 2 runs (27 atoms): 586 to 1,026 s each on 32 vCPUs (AMD EPYC).", "r²SCAN+rVV10 single points in VASP (12 atoms): 397 s on 16 vCPUs (AMD EPYC).", "rev-vdW-DF2 single point and bands in VASP, 2 runs (27 atoms): 502 to 563 s each on 32 vCPUs (AMD EPYC).", "rev-vdW-DF2 single point and bands with spin–orbit coupling in VASP, 2 runs (27 atoms): 2,835 to 3,989 s each on 32 vCPUs (AMD EPYC).", "rev-vdW-DF2 single points in VASP (12 atoms): 368 s on 8 vCPUs (AMD EPYC).", "optB86b-vdW relaxation in VASP, 3 runs (3 to 5 atoms): 59 to 224 s each on 8 vCPUs (AMD EPYC).", "optB86b-vdW relaxation in VASP, 2 runs (27 atoms): 506 to 636 s each on 32 vCPUs (AMD EPYC).", "optB86b-vdW single point and bands in VASP, 2 runs (27 atoms): 587 to 920 s each on 32 vCPUs (AMD EPYC).", "optB86b-vdW single points in VASP (12 atoms): 347 s on 8 vCPUs (AMD EPYC).", "r²SCAN+rVV10 single points with spin in VASP, 2 runs (27 atoms): 1,664 to 2,111 s each on 32 vCPUs (AMD EPYC).", "r²SCAN+rVV10 single points of the layers, together and alone, in VASP, 2 runs (27 atoms): 562 to 671 s each on 32 vCPUs (AMD EPYC, Intel Xeon).", "HSE06-D3(BJ) single point in VASP, 2 runs (27 atoms): 1,423 to 2,577 s each on 32 vCPUs (AMD EPYC)."]}